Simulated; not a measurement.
{"material": "P6₃/mmc La(0001) on Pbcn BiVO₄(001)", "family": "metals on semiconductors and insulators", "design": {"substrate": "BiVO4 Pbcn", "film": "La", "fit": 1}, "method": "Our DFT code. r²SCAN+rVV10 with PAW at 480 eV and a dipole correction, on two stoichiometric slabs that meet at one interface, in vacuum. A metal's slab is about 12 Å thick, and another's about 18 to 22 Å, or less in the densest crystals. The learned potential PET-MAD, with D3, thins the strained film, relaxes each slab's far face, and searches the placings of a few stored endings. It moves a magnetic metal, and some other magnets, only as a whole, and those thin as a usual metal does. For up to three pairs of endings, DFT then relaxes up to 6 Å on each side of the interface, with the rest of the film rigid, and the same atoms of each slab alone. The values are those of the pair with the highest work of separation less the cost of its two cuts, which is the potential's less what the bare slabs gain in DFT. Band edges are the unstrained bulk crystals' in HSE06, plus spin–orbit shifts from r²SCAN in VASP where an element is as heavy as Cu (in a magnet, only with Se, Br, Te or I). They are lined up by the atoms' potentials in each slab's middle, and followed to the interface along any field there. Where a metal's carriers enter r²SCAN's own bands, they are read just behind the relaxed atoms. The crystals were relaxed once beforehand in VASP's r²SCAN+rVV10, and PET-MAD ranked their faces.", "check_against_measurements": {"summary": "The barriers were compared with published measurements on 249 pairs, whatever face was measured and with a pair's two barriers related by its measured gap, and were 0.45 eV off for electrons and 0.53 for holes (root mean square), with the largest misses on wide gaps. Their differences between two substrates under one metal beat predicting none, though for electrons only narrowly without the gaps of over 5 eV, but those between two metals on one substrate didn't: they were 0.44 eV off against 0.38, though 70% of those measured at 0.2 eV or more had the right sign. The works were compared with those of 62 pairs, mostly from liquid drops on ceramics or glass and then raised by 28% (the median by which the solid metals' calculated surface energies exceed their liquids' measured surface tensions), and were 0.76 J/m² too high on average, most of all on nitrides, SiC and diamond, and their differences were worse than predicting none (1.04 against 0.54 J/m²). The dipole is unchecked. Where two metals' barriers were calculated to differ by 0.65 eV or more, the measured difference was typically a third of that, so a ranking of metals is the calculation's, and may not hold in real contacts. The 25 electron barriers that were calculated at 0.6 eV or less, with 1.5 eV or more for holes, were 0.5 eV too low on average. About a fifth of the library was added after this comparison: most of its magnets, ordered alloys and semimetals, every crystal of over 24 atoms, and those with Pr, Nd or a noble gas. Eleven electron barriers with those metals, seven of them Cr's, were then 0.77 eV off, or 0.43 without Cr on BN, which was 2.2 eV too low. Three more were stopped unfinished.", "properties": {"electron barrier": {"bar": "missed, with an error in a change of substrate of 0.63 eV, against a bar of 0.40 and 1.31 for predicting no change", "least_change_taken_as_resolved": "0.65 eV"}, "hole barrier": {"bar": "missed, with an error in a change of substrate of 0.80 eV, against a bar of 0.40 and 1.71 for predicting no change", "least_change_taken_as_resolved": "0.8 eV"}}, "failed": {"a barrier's change between two metals on one substrate": "an error of 0.44 eV, against a bar of 0.40 and 0.38 for predicting no change", "work of separation": "an error in a change of 1.04 J/m², against a bar of 0.45 and 0.54 for predicting no change"}}, "known_limit": "Against measurements of liquid metals on crystals with a gap, this method's works of separation did worse than predicting no change. They are those of ideal, clean faces, and can be many times the measured ones, above all on diamond, SiC and nitrides.", "no_result": "In the learned potential PET-MAD the two crystals' atoms mix at once, so the search found no abrupt interface.", "run_times": ["r²SCAN+rVV10 potentials and edges of a bulk crystal in our DFT code (24 atoms): 9 s on 16 vCPUs (AMD EPYC).", "HSE06 band edges of a bulk crystal in our DFT code (24 atoms): 12 s on 60 vCPUs (AMD EPYC)."]}